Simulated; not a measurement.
{"material": "Im-3m Fe(111) on P6₃/mmc MoTe₂(0001)", "family": "metals on semiconductors and insulators", "design": {"substrate": "MoTe2", "film": "Fe", "fit": 1}, "method": "One abrupt interface between two stoichiometric slabs in vacuum, at 0 K, with the film strained to the substrate. Indices are on the axes of each space group's standard setting. Each crystal was relaxed beforehand in r²SCAN+rVV10 in VASP. The learned potential PET-MAD ranked its faces and endings, and with D3 chose the arrangement, and but for magnetic metals and some other magnets set the film's thinning and inner displacements and each slab's far face, which DFT holds as they are. r²SCAN+rVV10 in our DFT code (PAW, 480 eV, dipole correction) relaxed up to 6 Å on each side of the interface, and the same atoms of each slab alone, for up to three pairs of endings. The values are those of the pair with the highest work of separation less the cost of its two cuts, which is the potential's less what the bare slabs gain in DFT. Band edges are those of the unstrained bulk crystals in HSE06, plus any spin–orbit shift from r²SCAN in VASP, lined up by the atoms' potentials in each slab's middle, and followed to the interface along any field there.", "check_against_measurements": {"summary": "The barriers were compared with published measurements on 249 pairs, whatever face was measured and with a pair's two barriers related by its measured gap, and were 0.45 eV off for electrons and 0.53 for holes (root mean square), with the largest misses on wide gaps. Their differences between two substrates under one metal beat predicting none, though for electrons only narrowly without the gaps of over 5 eV, but those between two metals on one substrate didn't: they were 0.44 eV off against 0.38, though 70% of those measured at 0.2 eV or more had the right sign. The works were compared with those of 62 pairs, mostly from liquid drops on ceramics or glass and then raised by 28% (the median by which the solid metals' calculated surface energies exceed their liquids' measured surface tensions), and were 0.76 J/m² too high on average, most of all on nitrides, SiC and diamond, and their differences were worse than predicting none (1.04 against 0.54 J/m²). The dipole is unchecked. Where two metals' barriers were calculated to differ by 0.65 eV or more, the measured difference was typically a third of that, so a ranking of metals is the calculation's, and may not hold in real contacts. The 25 electron barriers that were calculated at 0.6 eV or less, with 1.5 eV or more for holes, were 0.5 eV too low on average. About a fifth of the library was added after this comparison: most of its magnets, ordered alloys and semimetals, every crystal of over 24 atoms, and those with Pr, Nd or a noble gas. Eleven electron barriers with those metals, seven of them Cr's, were then 0.77 eV off, or 0.43 without Cr on BN, which was 2.2 eV too low. Three more were stopped unfinished.", "properties": {"electron barrier": {"bar": "missed, with an error in a change of substrate of 0.63 eV, against a bar of 0.40 and 1.31 for predicting no change", "least_change_taken_as_resolved": "0.65 eV"}, "hole barrier": {"bar": "missed, with an error in a change of substrate of 0.80 eV, against a bar of 0.40 and 1.71 for predicting no change", "least_change_taken_as_resolved": "0.8 eV"}}, "failed": {"a barrier's change between two metals on one substrate": "an error of 0.44 eV, against a bar of 0.40 and 0.38 for predicting no change", "work of separation": "an error in a change of 1.04 J/m², against a bar of 0.45 and 0.54 for predicting no change"}}, "known_limit": "Against measurements of liquid metals on crystals with a gap, this method's works of separation did worse than predicting no change. They are those of ideal, clean faces, and can be many times the measured ones, above all on diamond, SiC and nitrides.", "warnings": ["Nothing tests how far the two crystals would react in time, or whether this interface could be grown. Other faces, endings or oxygen contents can give very different values."], "substrate": {"formula": "MoTe2", "space_group": "P6_3/mmc", "lattice_lengths_A": [3.546, 3.546, 14.239], "face": "(0001)", "cells_in_the_ending": 1, "outer_planes_before_relaxing": "Te, Mo at 1.8 Å", "on_the_relaxed_bare_face": "each element's outermost atom lies at a depth of 0.0 Å for Te and 1.8 Å for Mo", "hse06_gap_eV": 1.21, "r2scan_rvv10_gap_without_spin_orbit_coupling_eV": 0.9, "spin_orbit_coupling_included": true, "bare_ionisation_energy_eV": 5.14, "bare_electron_affinity_eV": 3.93}, "film": {"formula": "Fe", "space_group": "Im-3m", "lattice_lengths_A": [2.855, 2.855, 2.855], "face": "(111)", "cells_in_the_ending": 1, "outer_planes_before_relaxing": "Fe, Fe at 0.8 Å, Fe at 1.6 Å, Fe at 2.5 Å", "note": "The lattice lengths are the unstrained crystal's, and the bare levels the strained film's.", "bare_work_function_eV": 3.86}, "fit": "3 cells of Fe(111) on 4 of MoTe₂(0001), with [11-2] along [11-20], in 43.6 Å² and 90 atoms; the film is strained by +1.4% and +1.4% in the plane and −1.6% along its normal", "values": {"electron_barrier_eV": 0.35, "hole_barrier_eV": 0.86, "work_of_separation_J_per_m2": 1.21, "shortest_distance_across_A": 2.47, "interface_dipole_eV": -0.42}, "standard_errors": {}, "definitions": {"electron_barrier_eV": "The substrate's conduction edge less the Fermi level.", "hole_barrier_eV": "The Fermi level less the substrate's valence edge.", "work_of_separation_J_per_m2": "The energy to part the interface into two relaxed slabs, with the film still strained.", "shortest_distance_across_A": "The shortest distance between an atom of the substrate and one of the film.", "interface_dipole_eV": "How far joining raises the film's levels against the substrate's, from where a common vacuum level puts them."}, "search": ["the learned potential PET-MAD, with D3's dispersion, relaxed 32 placings, and has a work of separation of 1.72 J/m² for this one", "MoTe₂ ends, before relaxing and in one cell of its face, in Te, Mo at 1.8 Å", "the potential has no spin, and was given Cr in place of Fe", "in the search, ferromagnetic Fe kept its bulk's structure throughout"], "other_endings": [], "bonding": "shortest distance across 2.47 Å (Fe–Te, the film's atom first); contacts within 1.17 times their covalent radii and 0.7 Å of both atoms' shortest: Fe–Te 23.0 per nm² at 2.47–2.88 Å", "structure": {"cell_A": [[7.092, 0.0, 0.0], [-3.546, 6.142, 0.0], [0.0, 0.0, 51.2]], "symbols": "Te Mo Te Te Mo Te Te Mo Te Te Mo Te Te Mo Te Te Mo Te Te Mo Te Te Mo Te Te Mo Te Te Mo Te Te Mo Te Te Mo Te Te Mo Te Te Mo Te Te Mo Te Te Mo Te Fe Fe Fe Fe Fe Fe Fe Fe Fe Fe Fe Fe Fe Fe Fe Fe Fe Fe Fe Fe Fe Fe Fe Fe Fe Fe Fe Fe Fe Fe Fe Fe Fe Fe Fe Fe Fe Fe Fe Fe Fe Fe", "substrate_atoms": 48, "positions_from_the_learned_potential_A": [[1.77, 1.02, 6.88], [-0.01, 2.05, 8.67], [1.77, 1.02, 10.46], [0.0, 2.05, 13.94], [1.77, 1.02, 15.74], [0.0, 2.05, 17.53], [1.77, 1.02, 21.06], [0.0, 2.05, 22.86], [1.77, 1.02, 24.65], [0.06, 2.05, 28.09], [1.79, 1.05, 29.95], [0.01, 2.14, 31.9], [-0.0, 4.09, 6.88], [-1.78, 5.12, 8.67], [-0.01, 4.09, 10.46], [-1.77, 5.12, 13.94], [0.0, 4.09, 15.74], [-1.77, 5.12, 17.53], [0.0, 4.09, 21.06], [-1.77, 5.12, 22.86], [0.0, 4.09, 24.65], [-1.77, 5.18, 28.09], [-0.17, 4.02, 29.88], [-1.81, 5.11, 31.9], [5.31, 1.02, 6.88], [3.54, 2.05, 8.67], [5.31, 1.02, 10.46], [3.55, 2.05, 13.94], [5.32, 1.02, 15.74], [3.55, 2.05, 17.53], [5.32, 1.02, 21.06], [3.55, 2.05, 22.86], [5.32, 1.02, 24.65], [3.53, 2.03, 28.09], [5.34, 1.24, 29.89], [3.64, 2.04, 31.91], [3.54, 4.09, 6.88], [1.77, 5.12, 8.67], [3.54, 4.09, 10.46], [1.77, 5.12, 13.94], [3.55, 4.09, 15.74], [1.77, 5.12, 17.53], [3.55, 4.09, 21.06], [1.77, 5.12, 22.86], [3.55, 4.09, 24.65], [1.79, 5.13, 28.21], [3.73, 3.99, 29.89], [1.79, 5.13, 31.33], [0.62, 3.11, 44.32], [1.8, 5.16, 43.51], [-0.56, 5.16, 42.7], [0.62, 3.11, 41.89], [1.8, 5.16, 41.08], [-0.56, 5.16, 40.26], [0.62, 3.11, 39.45], [1.8, 5.16, 38.64], [-0.56, 5.16, 37.83], [0.62, 3.11, 37.02], [1.8, 5.16, 36.21], [-0.56, 5.16, 35.4], [0.62, 3.11, 34.58], [1.8, 5.16, 33.77], [-2.93, 5.16, 44.32], [1.8, 1.07, 43.51], [-0.56, 1.07, 42.7], [-2.93, 5.16, 41.89], [1.8, 1.07, 41.08], [-0.56, 1.07, 40.26], [-2.93, 5.16, 39.45], [1.8, 1.07, 38.64], [-0.56, 1.07, 37.83], [-2.93, 5.16, 37.02], [1.8, 1.07, 36.21], [-0.56, 1.07, 35.4], [-2.93, 5.16, 34.58], [1.8, 1.07, 33.77], [4.17, 1.07, 44.32], [-1.74, 3.11, 43.51], [2.98, 3.11, 42.7], [4.17, 1.07, 41.89], [-1.74, 3.11, 41.08], [2.98, 3.11, 40.26], [4.17, 1.07, 39.45], [-1.74, 3.11, 38.64], [2.98, 3.11, 37.83], [4.17, 1.07, 37.02], [-1.74, 3.11, 36.21], [2.98, 3.11, 35.4], [4.17, 1.07, 34.58], [-1.74, 3.11, 33.77]], "relaxed_positions_A": [[1.77, 1.02, 6.88], [-0.01, 2.05, 8.67], [1.77, 1.02, 10.46], [0.0, 2.05, 13.94], [1.77, 1.02, 15.74], [0.0, 2.05, 17.53], [1.77, 1.02, 21.06], [0.0, 2.05, 22.86], [1.77, 1.02, 24.65], [0.05, 2.07, 28.15], [1.79, 1.05, 30.0], [0.0, 2.14, 31.85], [-0.0, 4.09, 6.88], [-1.78, 5.12, 8.67], [-0.01, 4.09, 10.46], [-1.77, 5.12, 13.94], [0.0, 4.09, 15.74], [-1.77, 5.12, 17.53], [0.0, 4.09, 21.06], [-1.77, 5.12, 22.86], [0.0, 4.09, 24.65], [-1.79, 5.16, 28.16], [-0.06, 4.1, 29.94], [-1.82, 5.09, 31.84], [5.31, 1.02, 6.88], [3.54, 2.05, 8.67], [5.31, 1.02, 10.46], [3.55, 2.05, 13.94], [5.32, 1.02, 15.74], [3.55, 2.05, 17.53], [5.32, 1.02, 21.06], [3.55, 2.05, 22.86], [5.32, 1.02, 24.65], [3.55, 2.03, 28.15], [5.36, 1.11, 29.94], [3.63, 2.03, 31.85], [3.54, 4.09, 6.88], [1.77, 5.12, 8.67], [3.54, 4.09, 10.46], [1.77, 5.12, 13.94], [3.55, 4.09, 15.74], [1.77, 5.12, 17.53], [3.55, 4.09, 21.06], [1.77, 5.12, 22.86], [3.55, 4.09, 24.65], [1.79, 5.14, 28.19], [3.6, 4.04, 29.94], [1.79, 5.13, 31.58], [0.61, 3.11, 44.28], [1.8, 5.15, 43.47], [-0.57, 5.15, 42.66], [0.61, 3.11, 41.85], [1.8, 5.15, 41.04], [-0.57, 5.15, 40.22], [0.61, 3.11, 39.41], [1.8, 5.16, 38.64], [-0.57, 5.15, 37.79], [0.61, 3.09, 36.97], [1.8, 5.16, 36.27], [-0.51, 5.15, 35.26], [0.6, 3.04, 34.52], [1.8, 5.16, 34.04], [-2.93, 5.15, 44.28], [1.8, 1.06, 43.47], [-0.57, 1.06, 42.66], [-2.93, 5.15, 41.85], [1.8, 1.06, 41.04], [-0.57, 1.06, 40.22], [-2.93, 5.15, 39.41], [1.8, 1.06, 38.59], [-0.57, 1.06, 37.79], [-2.91, 5.16, 36.97], [1.8, 1.06, 36.12], [-0.6, 1.02, 35.26], [-2.86, 5.17, 34.52], [1.8, 1.05, 33.73], [4.16, 1.06, 44.28], [-1.75, 3.11, 43.47], [2.98, 3.11, 42.66], [4.16, 1.06, 41.85], [-1.75, 3.11, 41.04], [2.98, 3.11, 40.22], [4.16, 1.06, 39.41], [-1.75, 3.11, 38.61], [2.98, 3.11, 37.79], [4.15, 1.08, 36.97], [-1.75, 3.11, 36.16], [2.96, 3.16, 35.27], [4.11, 1.11, 34.52], [-1.75, 3.11, 33.85]], "largest_force_eV_per_A": 0.029}, "run_times": ["structure search with the learned potential PET-MAD and D3 (90 atoms): 114 s on 16 vCPUs (Intel Xeon).", "r²SCAN+rVV10 potentials and edges of a bulk crystal in our DFT code (6 atoms): 4 s on 16 vCPUs (AMD EPYC).", "HSE06 band edges of a bulk crystal in our DFT code (6 atoms): 31 s on 16 vCPUs (Intel Xeon).", "r²SCAN+rVV10 relaxation of a slab in our DFT code, 4 runs (42 to 90 atoms): 60 to 4,235 s each on 16 vCPUs (AMD EPYC).", "r²SCAN+rVV10 single point of a slab in our DFT code (90 atoms): 794 s on 60 vCPUs (Intel Xeon).", "r²SCAN+rVV10 single point of a slab in our DFT code, 2 runs (42 to 48 atoms): 82 to 365 s each on 16 vCPUs (AMD EPYC)."]}